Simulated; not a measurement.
{"formula": "Fr2AgF8", "space_group": "I4/mmm", "property": "relaxed structure and formation energy", "method": {"name": "r²SCAN", "program": "dft", "known_error": "On oxides and halides in our tests, it missed measured formation enthalpies by 0.07 eV per atom and volumes by 1% on average."}, "notes": ["The values with spin–orbit coupling rest on a further run, with no atom moved and the spins started along c. All the others leave it out.", "The hull is built from a list of measured and predicted phases of these elements, in the same method. Most of those were relaxed by a learned potential and then loosely by DFT, which in a few left the potential's cell as it was.", "A label such as F1 counts that element's sites, in the structure's order.", "The formation energy is relative to bcc Fr (a calculated form, as the solid has never been made), fcc Ag and F₂ molecules.", "Nearly all the compounds of Fr from which the hull is built are copies of like elements' compounds, so a missing competing phase is likelier than usual.", "Francium has no stable isotope, so this crystal is radioactive.", "Its gap is called direct or indirect in the zone of the magnetic cell, which is twice as large as the crystal's primitive cell and folds its bands.", "r²SCAN can choose the wrong magnetic order, or give one to a crystal that really has none."], "caution": "Some of these results are doubtful; see the notes after them.", "structure": {"cell": {"a": 6.499, "c": 10.079}, "sites": [["Fr", "4d", 0, 0.5, 0.25], ["Ag", "2a", 0, 0, 0], ["F", "4e", 0, 0, 0.2068], ["F", "4e", 0, 0, 0.4285], ["F", "8h", 0.209, 0.209, 0]], "relaxed_in": "r²SCAN", "before_relaxation": {"source": "a guess, made by putting other elements into another crystal's structure, with its cell estimated from like compounds, by learned potentials and a fit to DFT's volumes", "space_group": "C2/m", "cell": {"a": 10.911, "b": 7.072, "c": 5.956, "beta": 114.4}, "sites": [["Fr", "4i", 0.2913, 0, 0.7896], ["Ag", "2a", 0, 0, 0], ["F", "4i", 0.2049, 0, 0.1992], ["F", "4i", 0.4251, 0, 0.423], ["F", "8j", 0.0219, 0.1959, 0.79]]}}, "values": {"formation_energy_eV_per_atom": -1.647, "energy_above_hull_meV_per_atom": 0, "band_gap_eV": 0.92, "gap_is_direct": true, "least_direct_gap_eV": 0.92, "density_g_per_cm3": 5.51, "volume_Å3_per_atom": 19.35, "magnetic_order": "antiferromagnetic", "kind_of_order_is_decided_in_this_method": true, "net_moment_μB_per_formula_unit": 0.0, "formation_energy_with_spin_orbit_eV_per_atom": -1.649, "band_gap_with_spin_orbit_eV": 0.92, "dimensions_of_bonding": 3, "is_polar": false, "nearest_neighbours_Å": {"F–F": 1.44, "Ag–F": 1.92, "Fr–F": 3.28}, "neighbours": {"Fr": "12 F (4 at 3.28 and 8 at 3.43 Å) [4 more F at 3.71 Å]", "Ag": "6 F (4 at 1.92 and 2 at 2.08 Å) [AgF₆ octahedron]", "F1": "1 Ag at 2.08 Å and 4 Fr at 3.28 Å", "F2": "1 F at 1.44 Å", "F3": "1 Ag at 1.92 Å and 4 Fr at 3.43 Å"}, "lowest_mixture_of_other_formulas": [{"formula": "FrAgF6", "space_group": "R-3m", "share_of_atoms": 0.485, "formation_energy_eV_per_atom": -1.508, "structure_is_by_analogy": true}, {"formula": "Fr2AgF6", "space_group": "I4/mmm", "share_of_atoms": 0.273, "formation_energy_eV_per_atom": -1.992, "structure_is_by_analogy": true}, {"formula": "FrF3", "space_group": "P2_12_12_1", "share_of_atoms": 0.242, "formation_energy_eV_per_atom": -1.526, "structure_is_by_analogy": true}], "energy_above_that_mixture_meV_per_atom": -3}, "notes_on_the_results": {"notes": ["DFT reaches this structure both by itself and after a learned potential has taken the relaxation's first steps. No distortion of lower symmetry was looked for, except any that an order of spins or orbitals brings, so the crystal may be unstable against one.", "The crystal's relaxation began in space group C2/m with 11 atoms in the primitive cell, and ended within 0.03 Å of the higher symmetry of space group I4/mmm.", "Another structure of this formula, one built by analogy with a form of Cs₂AgF₈, in space group C2/m, lies 1 meV per atom above the crystal, which counts as a tie, and has nearly the same volume.", "Without a U, the gap in r²SCAN of a compound with moments on an open d shell can be several times too narrow."]}, "run_times": {"relaxation_and_ground_state": ["The learned potential PET-MAD, first guess at the structure, which DFT may not use (11 atoms): 13 s on 4 vCPUs (AMD EPYC).", "r²SCAN single point, 9 runs (11 atoms): from 16 s (60 k-points, light settings) to 50 s (96 k-points, spin-polarised, light settings) on 4 vCPUs (Intel Xeon), summing to 5.8 min.", "r²SCAN single point, 9 runs (spin-polarised): from 13 s (22 atoms, 40 k-points, light settings) to 44 s (11 atoms, 6×6×6 k-mesh) on 16 vCPUs, summing to 3.6 min.", "r²SCAN relaxation, 10 runs: from 25 s (11 atoms, 48 k-points, spin-polarised, 2 steps) to 7.1 min (22 atoms, 60 k-points, spin-polarised, 13 steps) on 16 vCPUs, summing to 23 min.", "r²SCAN single point with band energies, 4 runs (22 atoms, spin-polarised): from 45 s (32 k-points, bands at 13 k-points) to 2.7 min (108 k-points, bands at 193 k-points) on 16 vCPUs (Intel Xeon), summing to 7.4 min.", "r²SCAN+SOC single point with band energies (22 atoms, 32 k-points, bands at 13 k-points): 7.5 min on 16 vCPUs (Intel Xeon).", "Together these used 11 vCPU-hours."]}}